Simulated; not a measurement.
{"formula": "K4Os2OCl10", "space_group": "I4/mmm", "property": "Bader charges", "method": {"name": "r²SCAN+rVV10, with Bader's analysis of the density", "program": "our DFT code", "known_error": "In our tests on over 100 crystals, our DFT code's and VASP's mean charges of an element differed by 0.01 e in the median, and by about 0.3 e at most, in perchlorates, where our DFT code's match a calculation with all the electrons."}, "notes": ["A Bader charge is not an oxidation state: in a salt it's usually smaller, and in an alloy it also counts how the atoms share the space.", "Our own script averages the atoms' charges, and gives any maximum of the density on a bond between two like atoms of a non-metal or metalloid to those atoms.", "The values leave out spin–orbit coupling.", "The remaining notes are on the crystal's structure and ground state.", "With spin–orbit coupling a gap in r²SCAN+rVV10 is usually too narrow, so it needn't be nearer the real one than the gap without."], "caution": "The crystal's structure or ground state is in some doubt; see the notes after the results.", "structure": {"cell": {"a": 7.061, "c": 16.916}, "sites": [["K", "4c", 0, 0.5, 0], ["K", "4d", 0, 0.5, 0.25], ["Os", "4e", 0, 0, 0.1063], ["O", "2a", 0, 0, 0], ["Cl", "4e", 0, 0, 0.2439], ["Cl", "16m", 0.238, 0.238, 0.114]], "relaxed_in": "r²SCAN+rVV10", "starting_structure": "a guess, made by putting other elements into another crystal's structure, and relaxing or resizing it with learned potentials"}, "values": {"mean_charges_e": {"K": 0.87, "Os": 1.6, "O": -0.84, "Cl": -0.58}, "mean_basin_volumes_Å3": {"K": 20.5, "Os": 13.4, "O": 11.8, "Cl": 29.0}}, "ground_state": {"method": "r²SCAN+rVV10", "program": "our DFT code", "energy_above_hull_meV_per_atom": 0, "magnetic_order": "none"}, "notes_on_the_results": {"notes": ["The basins leave out 3% of the cell, where the density is under 0.001 electrons per bohr³.", "The remaining notes are on the crystal's structure and ground state.", "At its size, the gap in r²SCAN+rVV10 is typically 20 to 40% too narrow, by our tests, and can be under half the real one."]}, "run_times": {"this_property": ["Our DFT code, r²SCAN+rVV10 single point with Bader charges (17 atoms, 147 k-points): 9 s on 16 vCPUs (AMD EPYC)."]}}